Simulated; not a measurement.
{"material": "Pnnm In₄Te₃(010) on Pnma YF₃(010)", "family": "junctions of semiconductors and insulators", "design": {"substrate": "YF3", "film": "In4Te3", "fit": 1}, "method": "One abrupt interface between two stoichiometric slabs in vacuum, at 0 K, with the film strained to the substrate. Indices are on the axes of each space group's standard setting. Each crystal was relaxed beforehand in r²SCAN+rVV10 in VASP. The learned potential PET-MAD ranked its faces and endings, and with D3 chose the arrangement, and but for magnetic metals and some other magnets set the film's thinning and inner displacements and each slab's far face, which DFT holds as they are. r²SCAN+rVV10 in our DFT code (PAW, 480 eV, dipole correction) relaxed up to 6 Å on each side of the interface, and the same atoms of each slab alone, for up to three pairs of endings. The values are those of the pair with the highest work of separation less the cost of its two cuts, which is the potential's less what the bare slabs gain in DFT. Band edges are those of the unstrained bulk crystals in HSE06, plus any spin–orbit shift from r²SCAN in VASP, lined up by the atoms' potentials in each slab's middle, and followed to the interface along any field there.", "check_against_measurements": {"summary": "The valence offsets were compared with published measurements on 103 pairs, whatever face was measured, and the conduction offsets on 40, many of them derived from measured gaps. They were 0.91 and 0.93 eV off (root mean square). Half of the valence offsets were within 0.38 eV, but 19 missed by over 1 eV, and the worst by 3.9 eV. Sorted afterwards, those with a face that is said to be made neutral by a partly filled plane, or with a warning of a field, did no better than predicting no change, and those with a gap of over 6 eV were about 1.2 eV off. The work and the dipole are unchecked. About a fifth of the library was added after this comparison: most of its magnets, ordered alloys and semimetals, every crystal of over 24 atoms, and those with Pr, Nd or a noble gas.", "properties": {"valence offset": {"bar": "missed, with a mean error in a change of 0.92 eV, against a bar of 0.35 and 1.76 for predicting no change", "least_change_taken_as_resolved": "0.95 eV"}, "conduction offset": {"bar": "missed, with a mean error in a change of 0.70 eV, against a bar of 0.35 and 1.42 for predicting no change", "least_change_taken_as_resolved": "0.95 eV"}}}, "warnings": ["Only those faces of In₄Te₃ that have small cells were tried, so it may have one of lower energy.", "Nothing tests how far the two crystals would react in time, or whether this interface could be grown. Other faces, endings or oxygen contents can give very different values."], "substrate": {"formula": "YF3", "space_group": "Pnma", "lattice_lengths_A": [6.37, 6.835, 4.34], "face": "(010)", "cells_in_the_ending": 1, "outer_planes_before_relaxing": "F₂, Y₂F₂ at 1.3 Å, F₂ at 2.6 Å", "on_the_relaxed_bare_face": "each element's outermost atom lies at a depth of 0.0 Å for F and 1.3 Å for Y", "hse06_gap_eV": 10.31, "r2scan_rvv10_gap_without_spin_orbit_coupling_eV": 8.72, "spin_orbit_coupling_included": true, "bare_ionisation_energy_eV": 10.79, "bare_electron_affinity_eV": 0.48}, "film": {"formula": "In4Te3", "space_group": "Pnnm", "lattice_lengths_A": [12.834, 15.778, 4.45], "face": "(010)", "cells_in_the_ending": 1, "outer_planes_before_relaxing": "InTe, In at 1.8 Å, Te at 2.7 Å", "on_the_relaxed_bare_face": "each element's outermost atom lies at a depth of 0.0 Å for Te and 0.3 Å for In", "note": "The lattice lengths are the unstrained crystal's, and the bare levels the strained film's.", "hse06_gap_eV": 0.47, "r2scan_rvv10_gap_without_spin_orbit_coupling_eV": 0.36, "spin_orbit_coupling_included": true, "bare_ionisation_energy_eV": 4.54, "bare_electron_affinity_eV": 4.07}, "fit": "1 cell of In₄Te₃(010) on 2 of YF₃(010), with [001] along [001], in 55.3 Å² and 138 atoms; the film is strained by −0.7% and −2.5% in the plane and +2.2% along its normal", "values": {"valence_offset_eV": 6.33, "conduction_offset_eV": -3.52, "work_of_separation_J_per_m2": 0.2, "shortest_distance_across_A": 2.66, "interface_dipole_eV": 0.07, "alignment": "straddling (type I), with the lower conduction edge in In₄Te₃ and the higher valence edge in In₄Te₃"}, "standard_errors": {}, "definitions": {"valence_offset_eV": "The film's valence edge less the substrate's.", "conduction_offset_eV": "The film's conduction edge less the substrate's.", "work_of_separation_J_per_m2": "The energy to part the interface into two relaxed slabs, with the film still strained.", "shortest_distance_across_A": "The shortest distance between an atom of the substrate and one of the film.", "interface_dipole_eV": "How far joining raises the film's levels against the substrate's, from where a common vacuum level puts them."}, "search": ["the learned potential PET-MAD, with D3's dispersion, relaxed 32 placings, and has a work of separation of 0.25 J/m² for this one", "YF₃ ends, before relaxing and in one cell of its face, in F₂, Y₂F₂ at 1.3 Å, F₂ at 2.6 Å", "In₄Te₃ ends, before relaxing and in one cell of its face, in InTe, In at 1.8 Å, Te at 2.7 Å"], "other_endings": [], "bonding": "shortest distance across 2.66 Å (In–F, the film's atom first); contacts within 1.17 times their covalent radii and 0.7 Å of both atoms' shortest: Te–Y 1.8 per nm² at 3.62 Å", "structure": {"cell_A": [[4.34, 0.0, 0.0], [0.0, 12.739, 0.0], [0.0, 0.0, 61.44]], "symbols": "F F Y Y F F F F F F Y Y F F F F F F Y Y F F F F F F Y Y F F F F F F Y Y F F F F F F Y Y F F F F F F Y Y F F F F F F Y Y F F F F F F Y Y F F F F F F Y Y F F F F F F Y Y F F F F F F Y Y F F F F Te In In Te In In Te Te In In Te Te In In In In Te Te In In Te Te In In Te Te In In In In Te Te In In Te Te In In Te In In Te", "substrate_atoms": 96, "positions_from_the_learned_potential_A": [[2.77, 4.19, 6.52], [3.74, 1.01, 6.52], [4.0, 5.56, 7.79], [2.51, 2.38, 7.79], [0.45, 3.32, 7.75], [1.73, 0.13, 7.75], [3.79, 1.05, 9.11], [2.72, 4.24, 9.11], [0.52, 5.33, 9.94], [1.65, 2.14, 9.94], [0.27, 0.84, 11.23], [1.89, 4.02, 11.23], [3.97, 3.05, 11.24], [2.54, 6.23, 11.24], [1.66, 2.13, 12.52], [0.51, 5.31, 12.52], [2.68, 4.24, 13.39], [3.83, 1.06, 13.39], [4.07, 5.54, 14.66], [2.44, 2.35, 14.66], [0.37, 3.32, 14.66], [1.8, 0.13, 14.66], [3.83, 1.06, 15.94], [2.68, 4.24, 15.94], [0.51, 5.31, 16.8], [1.66, 2.13, 16.8], [0.27, 0.83, 18.08], [1.9, 4.02, 18.08], [3.97, 3.05, 18.08], [2.54, 6.24, 18.08], [1.66, 2.13, 19.36], [0.51, 5.31, 19.36], [2.68, 4.24, 20.22], [3.83, 1.06, 20.22], [4.07, 5.53, 21.49], [2.44, 2.34, 21.49], [0.37, 3.31, 21.51], [1.8, 0.13, 21.51], [3.81, 1.04, 22.82], [2.68, 4.22, 22.8], [0.54, 5.32, 23.64], [1.61, 2.12, 23.65], [0.31, 0.84, 24.96], [1.83, 4.01, 24.93], [3.9, 3.07, 24.99], [2.61, 6.25, 25.0], [1.59, 2.2, 26.19], [0.6, 5.37, 26.23], [2.77, 10.56, 6.52], [3.74, 7.38, 6.52], [4.0, 11.93, 7.79], [2.51, 8.74, 7.79], [0.45, 9.69, 7.75], [1.73, 6.5, 7.75], [3.79, 7.42, 9.11], [2.72, 10.61, 9.11], [0.52, 11.7, 9.94], [1.65, 8.51, 9.94], [0.27, 7.21, 11.23], [1.89, 10.39, 11.23], [3.97, 9.42, 11.24], [2.54, 12.6, 11.24], [1.66, 8.5, 12.52], [0.51, 11.68, 12.52], [2.68, 10.61, 13.39], [3.83, 7.43, 13.39], [4.07, 11.91, 14.66], [2.44, 8.72, 14.66], [0.37, 9.69, 14.66], [1.8, 6.5, 14.66], [3.83, 7.43, 15.94], [2.68, 10.61, 15.94], [0.51, 11.68, 16.8], [1.66, 8.5, 16.8], [0.27, 7.2, 18.08], [1.9, 10.39, 18.08], [3.97, 9.42, 18.08], [2.54, 12.61, 18.08], [1.66, 8.5, 19.36], [0.51, 11.68, 19.36], [2.68, 10.61, 20.22], [3.83, 7.43, 20.22], [4.07, 11.9, 21.49], [2.44, 8.71, 21.48], [0.37, 9.69, 21.52], [1.8, 6.5, 21.51], [3.82, 7.41, 22.8], [2.68, 10.6, 22.79], [0.53, 11.71, 23.67], [1.63, 8.48, 23.63], [0.34, 7.17, 24.94], [1.82, 10.35, 24.88], [3.89, 9.43, 24.99], [2.62, 12.57, 25.05], [1.55, 8.57, 26.23], [0.65, 11.68, 26.29], [1.46, 7.62, 54.92], [1.47, 4.51, 54.53], [3.63, 7.68, 53.11], [3.64, 4.88, 52.14], [3.64, 9.05, 50.69], [1.47, 4.92, 50.14], [3.64, 1.25, 50.32], [1.47, 7.64, 49.29], [3.63, 11.42, 49.17], [1.47, 2.45, 48.81], [1.47, 11.18, 47.26], [3.64, 4.87, 46.92], [3.64, 8.01, 46.85], [1.47, 1.19, 46.33], [1.47, 4.8, 45.09], [3.63, 10.73, 44.55], [3.64, 1.12, 44.49], [1.47, 7.55, 44.15], [1.46, 3.31, 42.73], [3.64, 7.39, 42.24], [1.47, 11.09, 42.07], [3.63, 4.72, 41.26], [1.46, 1.02, 41.1], [3.64, 9.67, 40.61], [3.63, 1.18, 39.19], [1.46, 7.5, 38.84], [1.46, 4.36, 38.78], [3.63, 11.17, 38.26], [3.63, 7.56, 37.01], [1.47, 1.63, 36.48], [1.46, 11.24, 36.42], [3.63, 4.81, 36.09], [3.62, 8.87, 34.54], [1.46, 5.04, 34.18], [3.64, 1.23, 34.07], [1.46, 7.62, 33.06], [3.63, 11.28, 33.1], [1.47, 2.65, 32.67], [1.45, 11.23, 31.17], [1.47, 1.26, 30.26], [3.7, 11.01, 28.42], [3.65, 1.4, 28.49]], "relaxed_positions_A": [[2.77, 4.19, 6.52], [3.74, 1.01, 6.52], [4.0, 5.56, 7.79], [2.51, 2.38, 7.79], [0.45, 3.32, 7.75], [1.73, 0.13, 7.75], [3.79, 1.05, 9.11], [2.72, 4.24, 9.11], [0.52, 5.33, 9.94], [1.65, 2.14, 9.94], [0.27, 0.84, 11.23], [1.89, 4.02, 11.23], [3.97, 3.05, 11.24], [2.54, 6.23, 11.24], [1.66, 2.13, 12.52], [0.51, 5.31, 12.52], [2.68, 4.24, 13.39], [3.83, 1.06, 13.39], [4.07, 5.54, 14.66], [2.44, 2.35, 14.66], [0.37, 3.32, 14.66], [1.8, 0.13, 14.66], [3.83, 1.06, 15.94], [2.68, 4.24, 15.94], [0.51, 5.31, 16.8], [1.66, 2.13, 16.8], [0.27, 0.83, 18.08], [1.9, 4.02, 18.08], [3.97, 3.05, 18.08], [2.54, 6.24, 18.08], [1.66, 2.13, 19.36], [0.51, 5.31, 19.36], [2.68, 4.24, 20.22], [3.83, 1.06, 20.22], [4.06, 5.54, 21.49], [2.45, 2.35, 21.5], [0.37, 3.32, 21.49], [1.79, 0.14, 21.49], [3.8, 1.04, 22.81], [2.69, 4.23, 22.79], [0.55, 5.32, 23.61], [1.6, 2.12, 23.62], [0.31, 0.83, 24.99], [1.83, 4.0, 24.92], [3.9, 3.07, 24.95], [2.62, 6.25, 24.97], [1.6, 2.2, 26.15], [0.61, 5.37, 26.18], [2.77, 10.56, 6.52], [3.74, 7.38, 6.52], [4.0, 11.93, 7.79], [2.51, 8.74, 7.79], [0.45, 9.69, 7.75], [1.73, 6.5, 7.75], [3.79, 7.42, 9.11], [2.72, 10.61, 9.11], [0.52, 11.7, 9.94], [1.65, 8.51, 9.94], [0.27, 7.21, 11.23], [1.89, 10.39, 11.23], [3.97, 9.42, 11.24], [2.54, 12.6, 11.24], [1.66, 8.5, 12.52], [0.51, 11.68, 12.52], [2.68, 10.61, 13.39], [3.83, 7.43, 13.39], [4.07, 11.91, 14.66], [2.44, 8.72, 14.66], [0.37, 9.69, 14.66], [1.8, 6.5, 14.66], [3.83, 7.43, 15.94], [2.68, 10.61, 15.94], [0.51, 11.68, 16.8], [1.66, 8.5, 16.8], [0.27, 7.2, 18.08], [1.9, 10.39, 18.08], [3.97, 9.42, 18.08], [2.54, 12.61, 18.08], [1.66, 8.5, 19.36], [0.51, 11.68, 19.36], [2.68, 10.61, 20.22], [3.83, 7.43, 20.22], [4.06, 11.91, 21.51], [2.45, 8.72, 21.49], [0.38, 9.7, 21.5], [1.8, 6.51, 21.49], [3.82, 7.42, 22.79], [2.69, 10.61, 22.79], [0.54, 11.7, 23.66], [1.62, 8.49, 23.61], [0.35, 7.17, 24.93], [1.83, 10.35, 24.9], [3.9, 9.42, 24.96], [2.62, 12.58, 25.01], [1.57, 8.55, 26.19], [0.65, 11.68, 26.25], [1.44, 7.63, 54.85], [1.45, 4.52, 54.47], [3.61, 7.69, 53.05], [3.62, 4.9, 52.08], [3.62, 9.06, 50.63], [1.45, 4.93, 50.08], [3.62, 1.27, 50.26], [1.45, 7.66, 49.23], [3.61, 11.44, 49.1], [1.45, 2.46, 48.75], [1.45, 11.19, 47.2], [3.62, 4.89, 46.86], [3.62, 8.02, 46.79], [1.45, 1.2, 46.26], [1.45, 4.81, 45.02], [3.61, 10.74, 44.49], [3.62, 1.14, 44.43], [1.45, 7.57, 44.08], [1.44, 3.33, 42.67], [3.62, 7.41, 42.18], [1.45, 11.11, 42.01], [3.61, 4.74, 41.2], [1.44, 1.04, 41.04], [3.62, 9.68, 40.54], [3.61, 1.2, 39.13], [1.44, 7.51, 38.78], [1.44, 4.37, 38.72], [3.61, 11.18, 38.19], [3.61, 7.58, 36.95], [1.45, 1.65, 36.41], [1.44, 11.25, 36.36], [3.61, 4.82, 36.02], [3.6, 8.78, 34.42], [1.44, 5.0, 34.13], [3.62, 1.16, 33.95], [1.43, 7.53, 32.93], [3.6, 11.21, 32.98], [1.45, 2.63, 32.62], [1.41, 11.17, 31.0], [1.46, 1.24, 30.21], [3.65, 11.03, 28.46], [3.65, 1.38, 28.42]], "largest_force_eV_per_A": 0.031}, "run_times": ["structure search with the learned potential PET-MAD and D3 (138 atoms): 284 s on 16 vCPUs (AMD EPYC).", "r²SCAN+rVV10 potentials and edges of a bulk crystal in our DFT code, 2 runs (16 to 28 atoms): 5 to 22 s each on 16 vCPUs (AMD EPYC, Intel Xeon).", "HSE06 band edges of a bulk crystal in our DFT code (16 atoms): 9 s on 16 vCPUs (Intel Xeon).", "HSE06 band edges of a bulk crystal in our DFT code (28 atoms): 15 s on 60 vCPUs (AMD EPYC).", "r²SCAN+rVV10 relaxation of a slab in our DFT code, 3 runs (42 to 138 atoms): 89 to 387 s each on 16 vCPUs (Intel Xeon).", "r²SCAN+rVV10 single point of a slab in our DFT code, 3 runs (42 to 138 atoms): 70 to 228 s each on 16 vCPUs (Intel Xeon)."]}